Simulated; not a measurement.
{"reaction": "HfHF3 + SiH4 → HfH2F2 + SiH3F", "what": "Exchange of ligands in the gas: F on Hf changes places with H on the Si of SiH4.", "about": "One reaction of two uncharged molecules in the gas. The first is a precursor for atomic layer or chemical vapour deposition, a fragment of one or the product of its earlier exchanges, and the other a co-reactant, etchant, by-product or radical that it may meet. Such reactions run where doses overlap, and are only analogues of those on a surface. The reaction was listed by rule, so the same pair may react faster in another way, and its molecules may never have been made. Each is taken as a monomer, though some, such as BH3 and many of Al's, dimerise. Formulas show which atoms are joined, and no multiple bonds.", "method": {"program": "PySCF 2.15.1, in Gaussian basis sets with density fitting. Elements beyond Kr have scalar-relativistic core potentials, and lighter ones no relativity.", "search": "The learned potential OrbMol-v2 searched each molecule's shapes, conformers and spins. It sought the path from random guesses with the bonds half made, and by drawing the free molecules together, and followed each saddle down on both sides. Isomers of one complex are taken to interconvert freely.", "structures": "The lowest few forms of each molecule and the lowest path's saddles were relaxed in ωB97X-D3(BJ), in def2-TZVP with def2-SVP on C and H. So were that path's intermediates, and the reactants' complex and the deepest one where the potential binds them by over 34 kJ/mol, in one whole spin. That functional also gave the harmonic vibrations (by finite differences), the dipoles, the Mayer bond orders and the Hirshfeld charges, whose free atoms are spherical, spin-restricted Hartree–Fock ones.", "energies": "Single points on those structures in def2-TZVPD, with no counterpoise correction. ωB97M-V is the main method, and each molecule has the spin that is lowest in it. Open shells are unrestricted, and so is a singlet saddle, pair's complex or molecule with a partly filled d shell, where ωB97X-D3(BJ) finds that lower. Those states were tested for stability only in that functional, from which the others start. The d⁰ molecules of Cr, Ru and Os were tested too, unless a doubt says otherwise, but are taken as open shells only where all four functionals prefer that by 8 kJ/mol or more, since exact exchange favours it. Other singlet molecules are restricted and untested. r²SCAN has no exact exchange, and usually puts barriers too low. Spin–orbit coupling is left out, but for the levels of free O, OH and halogen atoms, which are from separate first-order PBE0 runs in our DFT code.", "CCSD(T)": "On restricted Hartree–Fock orbitals with a frozen core, in def2-TZVPP, plus MP2's change on going to def2-QZVPP. It isn't extrapolated to a complete basis. Transition metals' outer s and p shells, and the d shells of Ga to Br and In to I, are correlated in these valence bases with no counterpoise correction, which overbinds their saddles and complexes (by up to 26 kJ/mol, or 39%, in a few tests in MP2).", "thermal_terms": "Ideal gases at 1 bar, of rigid rotors with unscaled harmonic vibrations, each in one conformer. The entropy of modes under about 100 cm⁻¹ is damped by Grimme's formula. All the methods share these terms.", "rates": "Transition-state theory from the free reactants over each saddle, with Eckart's tunnelling. That is in series with their meeting, as hard spheres 5 Å across, and with the products' parting, by detailed balance with such a meeting (or for a single product, with its falling apart at kT/h). They're forward rates, in the limit of high pressure, with any complex in a steady state. An error of 10 kJ/mol changes one eightfold at 300 °C. The shared entropies' error can be tenfold too, and isn't in the spread."}, "known_errors": ["Against measurements on small molecules, ωB97M-V missed three of our five marks. Its reaction enthalpies are off by 7 kJ/mol on average (8%) in 27 cases with no transition metal, which passed, and by 20 (24%) in 14 with one, which missed. Its 16 rates of abstraction are off threefold on average, which passed. Its 12 other rates are off twentyfold, and their changes between like cases by 106%, which missed. The worst are its only two of transition metals: Ti(NMe2)4 with NH3 is ten million times too slow, for no known reason, and Fe(CO)4 with H2, which changes spin, 20,000 times too fast. Its 20 activation energies are off by 7 kJ/mol (42%), which missed. In that order CCSD(T), which lacks that Ti case, is off by 6%, 16%, elevenfold, eightfold and 21%. Four more cases have no calculated rate. Nearly all the rates are of silanes and germanes, and none is of Mo, W, Ru, Rh or Ir, nor of an exchange between centres, a silylation, an addition to an oxo or a transfer of O.", "In 47 random cases with a rate, most of them small, a separate search from other random starts gave one over ten times higher in 1 (2%), by 300,000 times, and over ten times lower in 2.", "DFT refines only the potential's lowest saddle for a stage, unless that fails. "], "molecules": {"HfHF3": {"spin": "singlet", "reacting_bonds": ["Hf–F 1.90 Å, order 0.99"], "charges_e": ["Hf +0.96"], "dipole_D": 0.04, "symmetry_number": 3}, "SiH4": {"spin": "singlet", "reacting_bonds": ["Si–H 1.48 Å, order 0.96"], "charges_e": ["Si +0.29"], "dipole_D": 0.0, "symmetry_number": 12}, "HfH2F2": {"spin": "singlet", "reacting_bonds": ["Hf–H 1.85 Å, order 0.97"], "charges_e": ["Hf +0.87"], "dipole_D": 0.32, "symmetry_number": 2}, "SiH3F": {"spin": "singlet", "reacting_bonds": ["Si–F 1.61 Å, order 1.06"], "charges_e": ["Si +0.43"], "dipole_D": 1.32, "symmetry_number": 3}}, "reaction_enthalpy_at_298_K_kJ_mol": {"ωB97M-V": 105.1, "PW6B95-D3(BJ)": 108.0, "PBE0-D3(BJ)": 110.6, "r²SCAN-D4": 114.2, "CCSD(T)": 107.6, "range": "9.1 kJ/mol, 8% of their mean size", "signs": "agree"}, "of_which_zero_point_kJ_mol": 0.1, "reaction_entropy_at_298_K_J_mol_K": 14.8, "ωB97M-V_reaction_free_energy_at_1_bar_kJ_mol": {"100 °C": 99.5, "200 °C": 98.0, "300 °C": 96.4, "400 °C": 94.9}, "paths": [{"whole_spin": "singlet", "tries": 192, "path": "The lowest found. A lower one may exist.", "stages": [{"saddle_between": "the reactants' complex and the products' complex, by descents in DFT", "imaginary_mode_cm-1": "203i", "enthalpy_over_the_free_reactants_at_298_K_kJ_mol": {"ωB97M-V": 94.9, "PW6B95-D3(BJ)": 87.5, "PBE0-D3(BJ)": 91.7, "r²SCAN-D4": 90.2, "CCSD(T)": 96.3, "range": "8.8 kJ/mol, 10% of their mean size", "signs": "agree"}, "of_which_zero_point_kJ_mol": 9.9, "entropy_at_298_K_J_mol_K": -145.5, "parting": ["Hf–F 2.19 Å, order 0.36", "Si–H 1.70 Å, order 0.50"], "forming": ["Hf–H 1.98 Å, order 0.43", "Si–F 1.79 Å, order 0.66"], "other_bonds_between_the_two": ["Hf–Si 2.78 Å, order 0.30", "Hf–H 2.39 Å, order 0.14"], "charge_on_the_first_reactants_atoms_e": -0.07, "structure_Å": "Hf 0.00 0.00 0.00; F -1.72 -1.15 0.71; F 1.52 0.18 -1.12; F 0.56 0.52 1.74; H -1.10 1.32 -0.67; Si -1.65 -2.08 -0.82; H -3.13 -2.22 -0.75; H -1.38 -0.90 -1.73; H -1.22 -3.39 -1.37; H -0.02 -1.94 -0.36"}], "lowest_complexes_found": [{"what": "the products' complex", "enthalpy_over_the_free_reactants_at_298_K_kJ_mol": {"ωB97M-V": 65.0, "PW6B95-D3(BJ)": 69.2, "PBE0-D3(BJ)": 73.7, "r²SCAN-D4": 73.2, "range": "8.7 kJ/mol, 12% of their mean size", "signs": "agree"}, "entropy_at_298_K_J_mol_K": -121.1, "parting": ["Hf–F 2.34 Å, order 0.21", "Si–H 2.67 Å, order 0.05"], "forming": ["Hf–H 1.88 Å, order 0.90", "Si–F 1.66 Å, order 0.85"], "charge_on_the_first_reactants_atoms_e": -0.09}]}], "rates": {"°C": [100, 200, 300, 400], "log10_rate_constant_cm3_per_molecule_and_s": {"ωB97M-V": [-27.3, -24.4, -22.4, -21.0], "PW6B95-D3(BJ)": [-26.3, -23.5, -21.7, -20.4], "PBE0-D3(BJ)": [-26.9, -24.0, -22.1, -20.8], "r²SCAN-D4": [-26.7, -23.8, -22.0, -20.6], "CCSD(T)": [-27.5, -24.5, -22.5, -21.1], "range": [1.2, 1.0, 0.8, 0.7]}, "ωB97M-V_log10_chance_per_collision": [-17.9, -15.0, -13.1, -11.7], "ωB97M-V_limited_at_300_°C_by": "a saddle", "ωB97M-V_tunnelling_factor_at_the_highest_saddle": [1.0, 1.0, 1.0, 1.0]}, "run_times": ["search over shapes, conformers and spins, with the learned potential OrbMol-v2, 4 runs (5 atoms): 13 to 17 s each on 4 vCPUs (AMD EPYC, Intel Xeon).", "ωB97X-D3(BJ) relaxations and vibrations, and single points in four functionals, in PySCF, 4 runs (5 atoms): 24 to 70 s each on 4 vCPUs (AMD EPYC).", "search for a reaction's path, with the learned potential OrbMol-v2, 2 runs (10 atoms): 226 to 359 s each on 16 vCPUs (AMD EPYC).", "ωB97X-D3(BJ) saddle search and vibrations, and single points in four functionals, in PySCF (10 atoms): 1,202 s on 8 vCPUs (AMD EPYC).", "ωB97X-D3(BJ) relaxation of a complex, its vibrations, and single points in four functionals, in PySCF (10 atoms): 188 s on 8 vCPUs (AMD EPYC).", "CCSD(T) in a triple-zeta basis, and MP2 in that and a quadruple-zeta one, in PySCF (10 atoms): 541 s on 16 vCPUs (AMD EPYC).", "CCSD(T) in a triple-zeta basis, and MP2 in that and a quadruple-zeta one, in PySCF (5 atoms): 102 s on 8 vCPUs (AMD EPYC).", "CCSD(T) in a triple-zeta basis, and MP2 in that and a quadruple-zeta one, in PySCF, 3 runs (5 atoms): 18 to 59 s each on 4 vCPUs (AMD EPYC)."]}